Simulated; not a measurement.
{"material": "Pca2₁ ZrO₂(100) on Fm-3m SrSe(100)", "family": "junctions of semiconductors and insulators", "design": {"substrate": "SrSe", "film": "ZrO2 Pca2_1", "fit": 1}, "method": "One abrupt interface between two stoichiometric slabs in vacuum, at 0 K, with the film strained to the substrate. Indices are on the axes of each space group's standard setting. Each crystal was relaxed beforehand in r²SCAN+rVV10 in VASP. The learned potential PET-MAD ranked its faces and endings, and with D3 chose the arrangement, and but for magnetic metals and some other magnets set the film's thinning and inner displacements and each slab's far face, which DFT holds as they are. r²SCAN+rVV10 in our DFT code (PAW, 480 eV, dipole correction) relaxed up to 6 Å on each side of the interface, and the same atoms of each slab alone, for up to three pairs of endings. The values are those of the pair with the highest work of separation less the cost of its two cuts, which is the potential's less what the bare slabs gain in DFT. Band edges are those of the unstrained bulk crystals in HSE06, plus any spin–orbit shift from r²SCAN in VASP, lined up by the atoms' potentials in each slab's middle, and followed to the interface along any field there.", "check_against_measurements": {"summary": "The valence offsets were compared with published measurements on 103 pairs, whatever face was measured, and the conduction offsets on 40, many of them derived from measured gaps. They were 0.91 and 0.93 eV off (root mean square). Half of the valence offsets were within 0.38 eV, but 19 missed by over 1 eV, and the worst by 3.9 eV. Sorted afterwards, those with a face that is said to be made neutral by a partly filled plane, or with a warning of a field, did no better than predicting no change, and those with a gap of over 6 eV were about 1.2 eV off. The work and the dipole are unchecked. About a fifth of the library was added after this comparison: most of its magnets, ordered alloys and semimetals, every crystal of over 24 atoms, and those with Pr, Nd or a noble gas.", "properties": {"valence offset": {"bar": "missed, with a mean error in a change of 0.92 eV, against a bar of 0.35 and 1.76 for predicting no change", "least_change_taken_as_resolved": "0.95 eV"}, "conduction offset": {"bar": "missed, with a mean error in a change of 0.70 eV, against a bar of 0.35 and 1.42 for predicting no change", "least_change_taken_as_resolved": "0.95 eV"}}}, "known_limit": "Our DFT code often warns that a k-mesh, which is shifted off Γ, lacks the crystal's symmetry. For 107 bulk crystals with that warning, the HSE06 gaps were within 0.1 eV of VASP's. Its effect on the slabs is untested.", "warnings": ["Nothing tests how far the two crystals would react in time, or whether this interface could be grown. Other faces, endings or oxygen contents can give very different values."], "caution": "Some of these results are doubtful; see the notes after them.", "substrate": {"formula": "SrSe", "space_group": "Fm-3m", "lattice_lengths_A": [6.251, 6.251, 6.251], "face": "(100)", "cells_in_the_ending": 1, "outer_planes_before_relaxing": "SrSe, SrSe at 3.1 Å", "on_the_relaxed_bare_face": "each element's outermost atom lies at a depth of 0.0 Å for Se and 0.1 Å for Sr", "hse06_gap_eV": 2.94, "r2scan_rvv10_gap_without_spin_orbit_coupling_eV": 2.6, "spin_orbit_coupling_included": true, "bare_ionisation_energy_eV": 4.91, "bare_electron_affinity_eV": 1.97}, "film": {"formula": "ZrO2", "space_group": "Pca2_1", "lattice_lengths_A": [5.272, 5.064, 5.085], "face": "(100)", "cells_in_the_ending": 1, "outer_planes_before_relaxing": "O, O at 0.5 Å, Zr at 1.1 Å, Zr at 1.4 Å (the cut goes through a plane of O₂, and leaves it partly filled, with O)", "on_the_relaxed_bare_face": "each element's outermost atom lies at a depth of 0.0 Å for O and 0.8 Å for Zr", "note": "The lattice lengths are the unstrained crystal's, and the bare levels the strained film's.", "hse06_gap_eV": 5.5, "r2scan_rvv10_gap_without_spin_orbit_coupling_eV": 4.39, "spin_orbit_coupling_included": true, "bare_ionisation_energy_eV": 7.88, "bare_electron_affinity_eV": 2.38}, "fit": "4 cells of ZrO₂(100) on 5 of SrSe(100), with [001] along [01-3], in 97.7 Å² and 228 atoms; the film is strained by −2.4% and −2.8% in the plane and +2.1% along its normal", "values": {"valence_offset_eV": -2.66, "conduction_offset_eV": -0.1, "work_of_separation_J_per_m2": 0.61, "shortest_distance_across_A": 2.44, "interface_dipole_eV": 0.31, "alignment": "between types I and II, as the two conduction edges are nearly level"}, "standard_errors": {}, "definitions": {"valence_offset_eV": "The film's valence edge less the substrate's.", "conduction_offset_eV": "The film's conduction edge less the substrate's.", "work_of_separation_J_per_m2": "The energy to part the interface into two relaxed slabs, with the film still strained.", "shortest_distance_across_A": "The shortest distance between an atom of the substrate and one of the film.", "interface_dipole_eV": "How far joining raises the film's levels against the substrate's, from where a common vacuum level puts them."}, "search": ["the learned potential PET-MAD, with D3's dispersion, relaxed 32 placings, and has a work of separation of 0.68 J/m² for this one", "SrSe ends, before relaxing and in one cell of its face, in SrSe, SrSe at 3.1 Å", "ZrO₂ ends, before relaxing and in one cell of its face, in O, O at 0.5 Å, Zr at 1.1 Å, Zr at 1.4 Å (the cut goes through a plane of O₂, and leaves it partly filled, with O)"], "other_endings": [], "bonding": "shortest distance across 2.44 Å (O–Sr, the film's atom first); contacts within 1.17 times their covalent radii and 0.7 Å of both atoms' shortest: O–Sr 8.2 per nm² at 2.44–2.98 Å, Zr–Se 2.0 per nm² at 2.67–2.80 Å", "structure": {"cell_A": [[4.42, 8.84, 0.0], [-8.84, 4.42, 0.0], [0.0, 0.0, 50.4]], "symbols": "Sr Se Sr Se Sr Se Sr Se Sr Se Sr Se Sr Se Sr Se Sr Se Sr Se Sr Se Sr Se Sr Se Sr Se Sr Se Sr Se Sr Se Sr Se Sr Se Sr Se Sr Se Sr Se Sr Se Sr Se Sr Se Sr Se Sr Se Sr Se Sr Se Sr Se O O Zr Zr O O O O Zr Zr O O O O Zr Zr O O O O Zr Zr O O O O Zr Zr O O O O Zr Zr O O O O Zr Zr O O O O Zr Zr O O O O Zr Zr O O O O Zr Zr O O O O Zr Zr O O O O Zr Zr O O O O Zr Zr O O O O Zr Zr O O O O Zr Zr O O O O Zr Zr O O O O Zr Zr O O O O Zr Zr O O O O Zr Zr O O O O Zr Zr O O O O Zr Zr O O O O Zr Zr O O O O Zr Zr O O O O Zr Zr O O O O Zr Zr O O O O Zr Zr O O O O Zr Zr O O O O Zr Zr O O", "substrate_atoms": 60, "positions_from_the_learned_potential_A": [[-2.21, 6.63, 7.15], [-4.42, 4.42, 7.07], [-4.42, 4.43, 10.19], [-2.21, 6.63, 10.21], [-2.21, 6.63, 13.32], [-4.42, 4.42, 13.32], [-4.42, 4.42, 16.45], [-2.21, 6.63, 16.45], [-2.17, 6.62, 19.57], [-4.39, 4.42, 19.55], [-4.52, 4.58, 22.7], [-2.14, 6.61, 22.6], [-2.21, 11.05, 7.15], [-4.42, 8.84, 7.07], [-4.42, 8.85, 10.19], [-2.21, 11.05, 10.21], [-2.21, 11.05, 13.32], [-4.42, 8.84, 13.32], [-4.42, 8.84, 16.45], [-2.21, 11.05, 16.45], [-2.2, 11.06, 19.61], [-4.39, 8.85, 19.46], [-4.37, 8.88, 22.54], [-2.2, 11.05, 22.66], [-6.63, 6.63, 7.15], [0.0, 0.0, 7.07], [-8.84, 4.43, 10.19], [-6.63, 6.63, 10.21], [-6.63, 6.63, 13.32], [0.0, 0.0, 13.32], [0.0, 0.0, 16.45], [-6.63, 6.63, 16.45], [-6.64, 6.64, 19.52], [-0.03, 0.01, 19.56], [-4.36, 13.22, 22.76], [-6.6, 6.7, 22.44], [2.21, 6.63, 7.15], [0.0, 4.42, 7.07], [0.0, 4.43, 10.19], [2.21, 6.63, 10.21], [2.21, 6.63, 13.32], [0.0, 4.42, 13.32], [0.0, 4.42, 16.45], [2.21, 6.63, 16.45], [2.19, 6.63, 19.62], [-0.03, 4.4, 19.58], [0.17, 4.42, 22.91], [2.25, 6.63, 22.65], [-2.21, 2.21, 7.15], [0.0, 8.84, 7.07], [0.0, 8.85, 10.19], [-2.21, 2.21, 10.21], [-2.21, 2.21, 13.32], [0.0, 8.84, 13.32], [0.0, 8.84, 16.45], [-2.21, 2.21, 16.45], [-2.22, 2.2, 19.66], [0.01, 8.85, 19.56], [-0.09, 8.77, 22.82], [-2.36, 2.1, 23.04], [1.54, 9.39, 43.33], [-1.92, 8.12, 43.14], [-2.4, 9.94, 42.36], [-1.23, 6.53, 42.16], [-0.66, 10.0, 41.47], [-3.9, 9.31, 41.17], [-2.78, 11.51, 40.68], [-1.77, 7.7, 40.3], [-0.09, 8.79, 39.7], [-3.55, 7.74, 39.38], [-1.28, 10.13, 38.82], [0.22, 7.26, 38.33], [1.32, 9.47, 38.06], [-2.43, 7.89, 37.53], [-2.44, 9.98, 37.02], [-1.16, 6.58, 36.67], [-0.63, 9.75, 36.16], [-3.81, 9.29, 35.58], [-2.71, 11.5, 35.42], [-1.74, 7.54, 34.84], [-0.06, 8.79, 34.33], [-3.54, 7.77, 33.98], [-1.33, 10.1, 33.47], [0.21, 7.27, 32.89], [1.32, 9.48, 32.73], [-2.43, 7.89, 32.15], [-2.44, 9.98, 31.64], [-1.16, 6.58, 31.29], [-0.63, 9.75, 30.78], [-3.8, 9.24, 30.23], [-2.73, 11.46, 29.94], [-1.74, 7.49, 29.41], [-0.11, 8.76, 29.0], [-3.53, 7.6, 28.52], [-1.2, 10.01, 27.93], [0.58, 7.45, 27.68], [1.68, 9.53, 26.81], [-2.31, 7.77, 26.63], [-2.27, 9.71, 26.05], [-1.8, 6.13, 25.51], [-0.42, 9.89, 25.19], [-4.03, 9.26, 24.96], [-0.67, 4.97, 43.33], [-4.13, 3.7, 43.14], [-4.61, 5.52, 42.36], [-3.44, 2.11, 42.16], [-2.87, 5.58, 41.47], [-6.11, 4.89, 41.17], [-4.99, 7.09, 40.68], [-3.98, 3.28, 40.3], [-2.3, 4.37, 39.7], [-5.76, 3.32, 39.38], [-3.49, 5.71, 38.82], [-1.99, 2.83, 38.33], [-0.89, 5.05, 38.06], [-4.64, 3.47, 37.53], [-4.65, 5.56, 37.02], [-3.37, 2.16, 36.67], [-2.84, 5.33, 36.16], [-6.02, 4.87, 35.58], [-4.92, 7.08, 35.42], [-3.95, 3.12, 34.84], [-2.27, 4.37, 34.33], [-5.75, 3.35, 33.98], [-3.54, 5.68, 33.47], [-2.0, 2.85, 32.89], [-0.89, 5.06, 32.73], [-4.64, 3.47, 32.15], [-4.65, 5.56, 31.64], [-3.37, 2.16, 31.29], [-2.84, 5.33, 30.78], [-6.05, 4.85, 30.25], [-4.94, 7.05, 29.94], [-3.95, 3.13, 29.42], [-2.26, 4.41, 28.93], [-5.73, 3.18, 28.58], [-3.53, 5.6, 27.88], [-1.98, 2.92, 27.52], [-0.84, 5.26, 27.34], [-4.6, 3.39, 26.63], [-5.16, 5.3, 26.18], [-3.25, 2.26, 25.73], [-3.75, 5.71, 24.92], [-6.72, 4.74, 25.05], [-2.88, 11.6, 43.33], [2.5, 5.91, 43.14], [2.02, 7.73, 42.36], [-5.65, 8.74, 42.16], [3.76, 7.79, 41.47], [0.52, 7.1, 41.17], [1.64, 9.3, 40.68], [2.65, 5.49, 40.3], [-4.51, 11.0, 39.7], [0.87, 5.53, 39.38], [3.14, 7.92, 38.82], [-4.2, 9.47, 38.33], [-3.1, 11.68, 38.06], [1.99, 5.68, 37.53], [1.98, 7.77, 37.02], [-5.58, 8.79, 36.67], [-5.05, 11.96, 36.16], [0.61, 7.08, 35.58], [1.71, 9.29, 35.42], [-6.16, 9.75, 34.84], [-4.48, 11.0, 34.33], [0.88, 5.56, 33.98], [3.09, 7.89, 33.47], [-4.21, 9.48, 32.89], [-3.1, 11.69, 32.73], [1.99, 5.68, 32.15], [1.98, 7.77, 31.64], [-5.58, 8.79, 31.29], [-5.05, 11.96, 30.78], [0.58, 7.1, 30.27], [1.71, 9.28, 29.91], [2.69, 5.46, 29.51], [-4.48, 10.91, 28.92], [0.88, 5.69, 28.65], [3.62, 8.11, 27.93], [-4.17, 9.29, 27.62], [-2.99, 11.38, 27.07], [2.31, 5.96, 26.81], [1.67, 7.63, 25.9], [-5.62, 8.81, 26.05], [3.5, 8.19, 25.07], [-0.0, 6.94, 24.98], [-5.09, 7.18, 43.33], [0.29, 1.49, 43.14], [-0.19, 3.31, 42.36], [-7.86, 4.32, 42.16], [1.55, 3.37, 41.47], [-1.69, 2.68, 41.17], [-0.57, 4.88, 40.68], [0.44, 1.07, 40.3], [-6.72, 6.58, 39.7], [-1.34, 1.11, 39.38], [0.93, 3.5, 38.82], [-6.41, 5.04, 38.33], [-5.31, 7.26, 38.06], [-0.22, 1.26, 37.53], [-0.23, 3.35, 37.02], [-7.79, 4.37, 36.67], [-7.26, 7.54, 36.16], [-1.6, 2.66, 35.58], [-0.5, 4.87, 35.42], [-8.37, 5.33, 34.84], [-6.69, 6.58, 34.33], [-1.33, 1.14, 33.98], [0.88, 3.47, 33.47], [-6.42, 5.06, 32.89], [-5.31, 7.27, 32.73], [-0.22, 1.26, 32.15], [-0.23, 3.35, 31.64], [-7.79, 4.37, 31.29], [-7.26, 7.54, 30.78], [-1.65, 2.7, 30.2], [-0.48, 4.88, 30.01], [0.41, 1.09, 29.54], [-6.74, 6.54, 28.98], [-1.34, 1.19, 28.55], [1.14, 3.71, 28.07], [-6.55, 4.85, 27.74], [-5.44, 7.12, 27.17], [0.01, 1.58, 26.84], [-0.08, 3.52, 26.39], [-8.24, 4.19, 26.25], [1.46, 3.88, 25.17], [-1.54, 4.09, 25.11]], "relaxed_positions_A": [[-2.21, 6.63, 7.15], [-4.42, 4.42, 7.07], [-4.42, 4.43, 10.19], [-2.21, 6.63, 10.21], [-2.21, 6.63, 13.32], [-4.42, 4.42, 13.32], [-4.42, 4.42, 16.45], [-2.21, 6.63, 16.45], [-2.15, 6.64, 19.54], [-4.33, 4.41, 19.58], [-4.42, 4.54, 22.7], [-2.13, 6.68, 22.63], [-2.21, 11.05, 7.15], [-4.42, 8.84, 7.07], [-4.42, 8.85, 10.19], [-2.21, 11.05, 10.21], [-2.21, 11.05, 13.32], [-4.42, 8.84, 13.32], [-4.42, 8.84, 16.45], [-2.21, 11.05, 16.45], [-2.17, 11.08, 19.57], [-4.35, 8.85, 19.47], [-4.31, 8.94, 22.51], [-2.11, 11.08, 22.61], [-6.63, 6.63, 7.15], [0.0, 0.0, 7.07], [-8.84, 4.43, 10.19], [-6.63, 6.63, 10.21], [-6.63, 6.63, 13.32], [0.0, 0.0, 13.32], [0.0, 0.0, 16.45], [-6.63, 6.63, 16.45], [-6.59, 6.64, 19.52], [0.0, 0.04, 19.62], [-4.26, 13.2, 22.81], [-6.47, 6.68, 22.48], [2.21, 6.63, 7.15], [0.0, 4.42, 7.07], [0.0, 4.43, 10.19], [2.21, 6.63, 10.21], [2.21, 6.63, 13.32], [0.0, 4.42, 13.32], [0.0, 4.42, 16.45], [2.21, 6.63, 16.45], [2.24, 6.63, 19.57], [-0.0, 4.39, 19.62], [0.31, 4.43, 22.84], [2.33, 6.63, 22.6], [-2.21, 2.21, 7.15], [0.0, 8.84, 7.07], [0.0, 8.85, 10.19], [-2.21, 2.21, 10.21], [-2.21, 2.21, 13.32], [0.0, 8.84, 13.32], [0.0, 8.84, 16.45], [-2.21, 2.21, 16.45], [-2.18, 2.2, 19.52], [0.05, 8.87, 19.61], [-0.03, 8.77, 22.85], [-2.32, 2.07, 23.51], [1.48, 9.39, 43.35], [-1.98, 8.13, 43.15], [-2.46, 9.94, 42.38], [-1.29, 6.53, 42.17], [-0.72, 10.01, 41.49], [-3.96, 9.31, 41.18], [-2.84, 11.51, 40.7], [-1.83, 7.71, 40.31], [-0.15, 8.79, 39.72], [-3.61, 7.75, 39.39], [-1.34, 10.14, 38.83], [0.16, 7.26, 38.35], [1.26, 9.47, 38.08], [-2.49, 7.89, 37.54], [-2.5, 9.98, 37.03], [-1.22, 6.58, 36.68], [-0.69, 9.75, 36.17], [-3.87, 9.29, 35.6], [-2.77, 11.5, 35.43], [-1.8, 7.54, 34.86], [-0.12, 8.79, 34.34], [-3.6, 7.77, 33.99], [-1.39, 10.1, 33.49], [0.15, 7.27, 32.91], [1.26, 9.48, 32.74], [-2.49, 7.89, 32.16], [-2.5, 9.98, 31.65], [-1.22, 6.58, 31.3], [-0.69, 9.75, 30.79], [-3.87, 9.25, 30.26], [-2.8, 11.47, 30.0], [-1.78, 7.49, 29.43], [-0.11, 8.77, 28.99], [-3.57, 7.58, 28.55], [-1.3, 10.01, 28.02], [0.45, 7.35, 27.72], [1.44, 9.48, 27.08], [-2.39, 7.72, 26.67], [-2.43, 9.68, 26.17], [-1.71, 6.23, 25.36], [-0.62, 9.87, 25.28], [-4.06, 9.28, 24.97], [-0.73, 4.97, 43.35], [-4.19, 3.71, 43.15], [-4.67, 5.52, 42.38], [-3.5, 2.11, 42.17], [-2.93, 5.59, 41.49], [-6.17, 4.89, 41.18], [-5.05, 7.09, 40.7], [-4.04, 3.29, 40.31], [-2.36, 4.37, 39.72], [-5.82, 3.32, 39.39], [-3.55, 5.72, 38.83], [-2.05, 2.84, 38.35], [-0.95, 5.05, 38.08], [-4.7, 3.47, 37.54], [-4.71, 5.56, 37.03], [-3.43, 2.16, 36.68], [-2.9, 5.33, 36.17], [-6.08, 4.87, 35.6], [-4.98, 7.08, 35.43], [-4.01, 3.12, 34.86], [-2.33, 4.37, 34.34], [-5.81, 3.35, 33.99], [-3.6, 5.68, 33.49], [-2.06, 2.85, 32.91], [-0.95, 5.06, 32.74], [-4.7, 3.47, 32.16], [-4.71, 5.56, 31.65], [-3.43, 2.16, 31.3], [-2.9, 5.33, 30.79], [-6.09, 4.84, 30.27], [-5.0, 7.06, 30.0], [-4.0, 3.08, 29.43], [-2.33, 4.41, 28.92], [-5.8, 3.22, 28.63], [-3.69, 5.57, 28.02], [-2.09, 2.94, 27.44], [-0.94, 5.22, 27.35], [-4.78, 3.41, 26.71], [-5.2, 5.33, 26.18], [-3.52, 2.15, 25.89], [-3.66, 5.48, 25.01], [-6.78, 4.74, 25.08], [-2.94, 11.6, 43.35], [2.44, 5.92, 43.15], [1.96, 7.73, 42.38], [-5.71, 8.74, 42.17], [3.7, 7.8, 41.49], [0.46, 7.1, 41.18], [1.58, 9.3, 40.7], [2.59, 5.5, 40.31], [-4.57, 11.0, 39.72], [0.81, 5.54, 39.39], [3.08, 7.93, 38.83], [-4.26, 9.47, 38.35], [-3.16, 11.68, 38.08], [1.93, 5.68, 37.54], [1.92, 7.77, 37.03], [-5.64, 8.79, 36.68], [-5.11, 11.96, 36.17], [0.55, 7.08, 35.6], [1.65, 9.29, 35.43], [-6.22, 9.75, 34.86], [-4.54, 11.0, 34.34], [0.82, 5.56, 33.99], [3.03, 7.89, 33.49], [-4.27, 9.48, 32.91], [-3.16, 11.69, 32.74], [1.93, 5.68, 32.16], [1.92, 7.77, 31.65], [-5.64, 8.79, 31.3], [-5.11, 11.96, 30.79], [0.52, 7.09, 30.3], [1.68, 9.28, 29.98], [2.63, 5.43, 29.52], [-4.54, 10.92, 28.94], [0.8, 5.63, 28.67], [3.48, 8.09, 27.95], [-4.21, 9.29, 27.64], [-3.09, 11.41, 27.2], [2.21, 5.89, 26.85], [1.68, 7.64, 26.03], [-5.67, 8.8, 26.04], [3.47, 8.14, 25.14], [0.07, 7.18, 24.98], [-5.15, 7.18, 43.35], [0.23, 1.5, 43.15], [-0.25, 3.31, 42.38], [-7.92, 4.32, 42.17], [1.49, 3.38, 41.49], [-1.75, 2.68, 41.18], [-0.63, 4.88, 40.7], [0.38, 1.08, 40.31], [-6.78, 6.58, 39.72], [-1.4, 1.11, 39.39], [0.87, 3.5, 38.83], [-6.47, 5.05, 38.35], [-5.37, 7.26, 38.08], [-0.28, 1.26, 37.54], [-0.29, 3.35, 37.03], [-7.85, 4.37, 36.68], [-7.32, 7.54, 36.17], [-1.66, 2.66, 35.6], [-0.56, 4.87, 35.43], [-8.43, 5.33, 34.86], [-6.75, 6.58, 34.34], [-1.39, 1.14, 33.99], [0.82, 3.47, 33.49], [-6.48, 5.06, 32.91], [-5.37, 7.27, 32.74], [-0.28, 1.26, 32.16], [-0.29, 3.35, 31.65], [-7.85, 4.37, 31.3], [-7.32, 7.54, 30.79], [-1.69, 2.7, 30.2], [-0.54, 4.87, 30.05], [0.36, 1.06, 29.55], [-6.78, 6.55, 28.99], [-1.4, 1.21, 28.56], [1.03, 3.65, 28.07], [-6.62, 4.89, 27.76], [-5.46, 7.13, 27.2], [-0.14, 1.56, 26.84], [-0.16, 3.52, 26.35], [-8.27, 4.21, 26.29], [1.51, 3.69, 25.22], [-1.07, 4.44, 24.85]], "largest_force_eV_per_A": 0.04}, "notes_on_the_results": {"warnings": ["In the slab of ZrO₂, the elements' potentials have shifted from the bulk's by amounts that differ by 0.27 eV, and their mean places its edges.", "ZrO₂'s bare levels, and so the dipole, are those of its partly filled plane, and may be far from a real surface's. So may the line-up, where the crystals hardly bond.", "The joined cell has rearranged, moving an atom of O in ZrO₂ by 1.9 Å, and another search could end elsewhere.", "Alone, the slab of ZrO₂ has rearranged, moving an atom of O by 1.5 Å. Its bare levels are that slab's, and the work is measured against it."]}, "run_times": ["structure search with the learned potential PET-MAD and D3 (228 atoms): 509 s on 16 vCPUs (AMD EPYC).", "r²SCAN+rVV10 potentials and edges of a bulk crystal in our DFT code, 2 runs (2 to 12 atoms): 7 to 8 s each on 16 vCPUs (Intel Xeon).", "HSE06 band edges of a bulk crystal in our DFT code, 2 runs (2 to 12 atoms): 6 to 8 s each on 16 vCPUs (AMD EPYC).", "r²SCAN+rVV10 relaxation of a slab in our DFT code, 3 runs (60 to 228 atoms): 47 to 1,444 s each on 16 vCPUs (AMD EPYC, Intel Xeon).", "r²SCAN+rVV10 single point of a slab in our DFT code, 3 runs (60 to 228 atoms): 56 to 232 s each on 16 vCPUs (AMD EPYC, Intel Xeon)."]}